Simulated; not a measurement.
{"material": "Pm-3m HfRu(110) on Fm-3m PbSe(100)", "family": "metals on semiconductors and insulators", "design": {"substrate": "PbSe", "film": "HfRu", "fit": 1}, "method": "One abrupt interface between two stoichiometric slabs in vacuum, at 0 K, with the film strained to the substrate. Indices are on the axes of each space group's standard setting. Each crystal was relaxed beforehand in r²SCAN+rVV10 in VASP. The learned potential PET-MAD ranked its faces and endings, and with D3 chose the arrangement, and but for magnetic metals and some other magnets set the film's thinning and inner displacements and each slab's far face, which DFT holds as they are. r²SCAN+rVV10 in our DFT code (PAW, 480 eV, dipole correction) relaxed up to 6 Å on each side of the interface, and the same atoms of each slab alone, for up to three pairs of endings. The values are those of the pair with the highest work of separation less the cost of its two cuts, which is the potential's less what the bare slabs gain in DFT. Band edges are those of the unstrained bulk crystals in HSE06, plus any spin–orbit shift, lined up by the atoms' potentials in each slab's middle, and followed to the interface along any field there. The spin–orbit shifts of PbSe are HSE06's own, on that build. They're how far the whole zone's edges move, against the mean potential, when the coupling is turned on.", "check_against_measurements": {"summary": "The barriers were compared with published measurements on 249 pairs, whatever face was measured and with a pair's two barriers related by its measured gap, and were 0.45 eV off for electrons and 0.53 for holes (root mean square), with the largest misses on wide gaps. Their differences between two substrates under one metal beat predicting none, though for electrons only narrowly without the gaps of over 5 eV, but those between two metals on one substrate didn't: they were 0.44 eV off against 0.38, though 70% of those measured at 0.2 eV or more had the right sign. The works were compared with those of 62 pairs, mostly from liquid drops on ceramics or glass and then raised by 28% (the median by which the solid metals' calculated surface energies exceed their liquids' measured surface tensions), and were 0.76 J/m² too high on average, most of all on nitrides, SiC and diamond, and their differences were worse than predicting none (1.04 against 0.54 J/m²). The dipole is unchecked. Where two metals' barriers were calculated to differ by 0.65 eV or more, the measured difference was typically a third of that, so a ranking of metals is the calculation's, and may not hold in real contacts. The 25 electron barriers that were calculated at 0.6 eV or less, with 1.5 eV or more for holes, were 0.5 eV too low on average. About a fifth of the library was added after this comparison: most of its magnets, ordered alloys and semimetals, every crystal of over 24 atoms, and those with Pr, Nd or a noble gas. Eleven electron barriers with those metals, seven of them Cr's, were then 0.77 eV off, or 0.43 without Cr on BN, which was 2.2 eV too low. Three more were stopped unfinished.", "properties": {"electron barrier": {"bar": "missed, with an error in a change of substrate of 0.63 eV, against a bar of 0.40 and 1.31 for predicting no change", "least_change_taken_as_resolved": "0.65 eV"}, "hole barrier": {"bar": "missed, with an error in a change of substrate of 0.80 eV, against a bar of 0.40 and 1.71 for predicting no change", "least_change_taken_as_resolved": "0.8 eV"}}, "failed": {"a barrier's change between two metals on one substrate": "an error of 0.44 eV, against a bar of 0.40 and 0.38 for predicting no change", "work of separation": "an error in a change of 1.04 J/m², against a bar of 0.45 and 0.54 for predicting no change"}}, "known_limit": "Against measurements of liquid metals on crystals with a gap, this method's works of separation did worse than predicting no change. They are those of ideal, clean faces, and can be many times the measured ones, above all on diamond, SiC and nitrides. Our DFT code often warns that a k-mesh, which is shifted off Γ, lacks the crystal's symmetry. For 107 bulk crystals with that warning, the HSE06 gaps were within 0.1 eV of VASP's. Its effect on the slabs is untested.", "warnings": ["Nothing tests how far the two crystals would react in time, or whether this interface could be grown. Other faces, endings or oxygen contents can give very different values."], "caution": "Some of these results are doubtful; see the notes after them.", "substrate": {"formula": "PbSe", "space_group": "Fm-3m", "lattice_lengths_A": [6.145, 6.145, 6.145], "face": "(100)", "cells_in_the_ending": 1, "outer_planes_before_relaxing": "PbSe, PbSe at 3.1 Å", "on_the_relaxed_bare_face": "each element's outermost atom lies at a depth of 0.0 Å for Se and 0.1 Å for Pb", "hse06_gap_eV": 0.15, "r2scan_rvv10_gap_without_spin_orbit_coupling_eV": 0.57, "spin_orbit_coupling_included": true, "bare_ionisation_energy_eV": 4.52, "bare_electron_affinity_eV": 4.36}, "film": {"formula": "HfRu", "space_group": "Pm-3m", "lattice_lengths_A": [3.219, 3.219, 3.219], "face": "(110)", "cells_in_the_ending": 1, "outer_planes_before_relaxing": "HfRu, HfRu at 2.3 Å", "on_the_relaxed_bare_face": "each element's outermost atom lies at a depth of 0.0 Å for Hf and 0.2 Å for Ru", "note": "The lattice lengths are the unstrained crystal's, and the bare levels the strained film's.", "bare_work_function_eV": 4.56}, "fit": "4 cells of HfRu(110) on 3 of PbSe(100), with [001] along [001], in 56.6 Å² and 96 atoms; the film is strained by +1.2% and −4.6% in the plane and +0.8% along its normal", "values": {"electron_barrier_eV": null, "hole_barrier_eV": null, "work_of_separation_J_per_m2": 2.26, "shortest_distance_across_A": 2.51, "interface_dipole_eV": null}, "standard_errors": {"electron_barrier_eV": null, "hole_barrier_eV": null, "interface_dipole_eV": null}, "definitions": {"electron_barrier_eV": "The substrate's conduction edge less the Fermi level.", "hole_barrier_eV": "The Fermi level less the substrate's valence edge.", "work_of_separation_J_per_m2": "The energy to part the interface into two relaxed slabs, with the film still strained.", "shortest_distance_across_A": "The shortest distance between an atom of the substrate and one of the film.", "interface_dipole_eV": "How far joining raises the film's levels against the substrate's, from where a common vacuum level puts them.", "standard_errors": "Rough allowances for tied endings, a field in a slab, charge in r²SCAN's bands or a semimetal's gap on the k-mesh. They aren't statistical, and leave out the method's own error."}, "search": ["the learned potential PET-MAD, with D3's dispersion, relaxed 32 placings, and has a work of separation of 2.34 J/m² for this one", "PbSe ends, before relaxing and in one cell of its face, in PbSe, PbSe at 3.1 Å", "HfRu ends, before relaxing and in one cell of its face, in HfRu, HfRu at 2.3 Å"], "other_endings": [], "bonding": "shortest distance across 2.51 Å (Ru–Se, the film's atom first); contacts within 1.17 times their covalent radii and 0.7 Å of both atoms' shortest: Ru–Se 7.1 per nm² at 2.51–2.56 Å, Hf–Se 10.6 per nm² at 2.72–2.86 Å, Ru–Pb 7.1 per nm² at 2.90–3.24 Å, Hf–Pb 10.6 per nm² at 3.21–3.30 Å", "structure": {"cell_A": [[4.345, 4.345, 0.0], [-8.69, 4.345, 0.0], [0.0, 0.0, 50.4]], "symbols": "Pb Se Pb Se Pb Se Pb Se Pb Se Pb Se Pb Se Pb Se Pb Se Pb Se Pb Se Pb Se Pb Se Pb Se Pb Se Pb Se Pb Se Pb Se Pb Se Pb Se Pb Se Pb Se Pb Se Pb Se Hf Ru Hf Ru Hf Ru Hf Ru Hf Ru Hf Ru Hf Ru Hf Ru Hf Ru Hf Ru Hf Ru Hf Ru Hf Ru Hf Ru Hf Ru Hf Ru Hf Ru Hf Ru Hf Ru Hf Ru Hf Ru Hf Ru Hf Ru Hf Ru", "substrate_atoms": 48, "positions_from_the_learned_potential_A": [[-2.18, 6.52, 7.42], [-4.35, 4.34, 7.4], [-4.35, 4.34, 10.3], [-2.18, 6.51, 10.31], [-2.17, 6.52, 13.51], [-4.35, 4.35, 13.51], [-4.35, 4.35, 16.58], [-2.17, 6.52, 16.58], [-2.17, 6.52, 19.65], [-4.35, 4.35, 19.65], [-4.35, 4.35, 22.72], [-2.17, 6.52, 22.72], [-2.18, 6.42, 25.67], [-4.3, 4.37, 25.68], [-3.38, 2.63, 29.12], [-1.2, 4.79, 29.59], [2.17, 2.17, 7.42], [-4.35, 8.68, 7.4], [4.34, 4.34, 10.3], [2.17, 2.17, 10.31], [2.17, 2.17, 13.51], [0.0, 0.0, 13.51], [0.0, 0.0, 16.58], [2.17, 2.17, 16.58], [2.17, 2.17, 19.65], [0.0, 0.0, 19.65], [0.0, 0.0, 22.72], [2.17, 2.17, 22.72], [-6.49, 6.48, 25.68], [4.31, 4.31, 25.65], [-6.59, 3.81, 28.69], [-4.6, 6.06, 29.34], [-2.18, 2.17, 7.42], [-0.0, 4.34, 7.4], [-0.0, 4.34, 10.3], [-2.18, 2.17, 10.31], [-2.17, 2.17, 13.51], [0.0, 4.35, 13.51], [0.0, 4.35, 16.58], [-2.17, 2.17, 16.58], [-2.17, 2.17, 19.65], [0.0, 4.35, 19.65], [0.0, 4.35, 22.72], [-2.17, 2.17, 22.72], [-2.12, 2.19, 25.72], [-0.02, 4.33, 25.7], [2.09, 3.72, 28.66], [0.06, 1.39, 29.34], [-4.44, 8.06, 43.0], [1.54, 4.25, 42.78], [-1.72, 1.0, 40.69], [-5.53, 6.97, 40.65], [-4.44, 8.06, 38.35], [1.53, 4.26, 38.35], [-1.71, 0.99, 36.06], [-5.53, 6.97, 36.06], [-4.43, 8.05, 33.71], [1.54, 4.25, 33.75], [-1.73, 1.0, 31.42], [-5.57, 7.02, 31.51], [-1.18, 4.8, 43.0], [-3.89, 5.34, 42.78], [-2.81, 6.43, 40.69], [-2.27, 3.71, 40.65], [-1.19, 4.8, 38.35], [-3.9, 5.34, 38.35], [-2.82, 6.44, 36.06], [-2.27, 3.71, 36.09], [-1.18, 4.8, 33.8], [-3.9, 5.35, 33.73], [-2.77, 6.41, 31.35], [-2.27, 3.71, 31.61], [-6.61, 5.89, 43.0], [-0.64, 2.08, 42.78], [0.45, 3.17, 40.69], [-7.7, 4.8, 40.65], [-6.62, 5.89, 38.35], [-0.64, 2.08, 38.35], [0.46, 3.16, 36.06], [-7.7, 4.8, 36.06], [-6.62, 5.89, 33.71], [-0.63, 2.08, 33.73], [0.43, 3.2, 31.35], [-7.64, 4.75, 31.51], [-3.35, 2.63, 43.0], [-6.07, 3.17, 42.78], [-4.98, 4.26, 40.69], [-0.1, 5.88, 40.65], [-3.36, 2.63, 38.35], [-6.07, 3.17, 38.35], [-5.0, 4.27, 36.06], [-0.1, 5.89, 36.08], [-3.35, 2.62, 33.8], [-6.07, 3.18, 33.75], [-4.96, 4.25, 31.43], [-0.1, 5.88, 31.63]], "relaxed_positions_A": [[-2.18, 6.52, 7.42], [-4.35, 4.34, 7.4], [-4.35, 4.34, 10.3], [-2.18, 6.51, 10.31], [-2.17, 6.52, 13.51], [-4.35, 4.35, 13.51], [-4.35, 4.35, 16.58], [-2.17, 6.52, 16.58], [-2.17, 6.52, 19.65], [-4.35, 4.35, 19.65], [-4.35, 4.35, 22.72], [-2.17, 6.52, 22.72], [-2.19, 6.39, 25.66], [-4.33, 4.34, 25.7], [-3.41, 2.65, 29.12], [-1.19, 4.79, 29.59], [2.17, 2.17, 7.42], [-4.35, 8.68, 7.4], [4.34, 4.34, 10.3], [2.17, 2.17, 10.31], [2.17, 2.17, 13.51], [0.0, 0.0, 13.51], [0.0, 0.0, 16.58], [2.17, 2.17, 16.58], [2.17, 2.17, 19.65], [0.0, 0.0, 19.65], [0.0, 0.0, 22.72], [2.17, 2.17, 22.72], [-6.51, 6.43, 25.66], [4.3, 4.3, 25.67], [-6.51, 3.84, 28.65], [-4.61, 6.11, 29.37], [-2.18, 2.17, 7.42], [-0.0, 4.34, 7.4], [-0.0, 4.34, 10.3], [-2.18, 2.17, 10.31], [-2.17, 2.17, 13.51], [0.0, 4.35, 13.51], [0.0, 4.35, 16.58], [-2.17, 2.17, 16.58], [-2.17, 2.17, 19.65], [0.0, 4.35, 19.65], [0.0, 4.35, 22.72], [-2.17, 2.17, 22.72], [-2.14, 2.15, 25.7], [-0.02, 4.32, 25.71], [2.12, 3.85, 28.62], [0.09, 1.39, 29.37], [-4.43, 8.07, 43.0], [1.55, 4.26, 42.78], [-1.71, 1.01, 40.69], [-5.52, 6.98, 40.65], [-4.43, 8.07, 38.35], [1.54, 4.27, 38.35], [-1.7, 0.99, 36.06], [-5.52, 6.98, 36.05], [-4.43, 8.06, 33.7], [1.54, 4.27, 33.76], [-1.73, 1.03, 31.44], [-5.61, 7.08, 31.5], [-1.17, 4.81, 43.0], [-3.88, 5.35, 42.78], [-2.8, 6.44, 40.69], [-2.26, 3.72, 40.65], [-1.18, 4.81, 38.35], [-3.89, 5.35, 38.35], [-2.82, 6.45, 36.05], [-2.26, 3.72, 36.08], [-1.17, 4.81, 33.8], [-3.89, 5.36, 33.74], [-2.76, 6.4, 31.36], [-2.27, 3.71, 31.59], [-6.6, 5.9, 43.0], [-0.63, 2.09, 42.78], [0.46, 3.18, 40.69], [-7.69, 4.81, 40.65], [-6.61, 5.9, 38.35], [-0.63, 2.09, 38.35], [0.47, 3.17, 36.05], [-7.69, 4.81, 36.05], [-6.61, 5.9, 33.7], [-0.63, 2.09, 33.74], [0.42, 3.22, 31.36], [-7.59, 4.72, 31.5], [-3.34, 2.64, 43.0], [-6.06, 3.18, 42.78], [-4.97, 4.27, 40.69], [-0.09, 5.89, 40.65], [-3.35, 2.64, 38.35], [-6.06, 3.18, 38.35], [-4.99, 4.28, 36.05], [-0.09, 5.9, 36.08], [-3.35, 2.64, 33.83], [-6.06, 3.18, 33.75], [-4.95, 4.26, 31.43], [-0.08, 5.89, 31.61]], "largest_force_eV_per_A": 0.017}, "notes_on_the_results": {"warnings": ["Spin–orbit coupling may close or invert PbSe's gap, so its edges may be out by a few tenths of an eV.", "The joined cell has rearranged, moving an atom of Se in PbSe by 2.5 Å, and another search could end elsewhere.", "The comparison with measurements had no search of the whole zone, and took every spin–orbit shift from r²SCAN, so it doesn't test how the edges of PbSe are found here."], "why_null": "Values of electron_barrier_eV, hole_barrier_eV and interface_dipole_eV that aren't known to be sound are left out."}, "run_times": ["structure search with the learned potential PET-MAD and D3 (96 atoms): 136 s on 16 vCPUs (AMD EPYC).", "r²SCAN+rVV10 potentials and edges of a bulk crystal in our DFT code (2 atoms): 4 s on 16 vCPUs (AMD EPYC).", "HSE06 band edges of a bulk crystal in our DFT code (2 atoms): 6 s on 16 vCPUs (AMD EPYC).", "r²SCAN+rVV10 relaxation of a slab in our DFT code, 3 runs (48 to 96 atoms): 38 to 439 s each on 16 vCPUs (AMD EPYC).", "r²SCAN+rVV10 single point of a slab in our DFT code, 3 runs (48 to 96 atoms): 90 to 369 s each on 16 vCPUs (AMD EPYC, Intel Xeon).", "HSE06 band edges of PbSe, at listed points and over the zone, in our DFT code (2 atoms): 9 s on 16 vCPUs (Intel Xeon).", "HSE06 band edges of PbSe over the zone, without and with spin–orbit coupling, each started from r²SCAN, in our DFT code (2 atoms): 41 s on 16 vCPUs (Intel Xeon)."]}